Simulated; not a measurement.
{"series": "Adsorption of H2S and the thiols, RSH, on fluorinated monoclinic HfO₂(-111), with 18.3 F per nm²", "what_changes": "the group R", "about": "These values are gathered from the members' own records, and the series may have further members that aren't given here. A pair of members is compared in the methods that have both. The methods disagree on it if two put it in opposite orders, each by more than any stated margin, and it's otherwise too close to tell if one is within that margin. Signs are counted likewise. A percentage is null where the mean size is within the margin. Agreement between methods doesn't show that they're right.", "quantities": [{"quantity": "adsorption energy, in eV", "methods_and_checks": ["Plane-wave PAW DFT, with one adsorbate in a periodic slab's cell. A learned potential proposed the poses, r²SCAN+rVV10 relaxed the best, and the other functionals took its lowest structure, which they relaxed again on metals and left as it was elsewhere, so another form may be lower in them. Each value is for the lowest structure found in which the adsorbate stays whole, counted from the clean slab and the free adsorbate, and is negative for binding. A member that reacted in every start, or in effect in its lowest structure, is missing. Reactions weren't searched for and no barrier was calculated, so a member with no remark on a lower product may be only metastable too. Members can also differ in their cell, as each one's coverage shows, and unlike surfaces in their slab's thickness and in how fully they're ended."], "members": [{"member": "H2S", "note": "0.8 per nm²; S bonded to the surface's Hf at 2.94 Å, with 1 Hf–F bond of the slab opened; counted from a metastable form of the clean slab; its class is unchecked against measurements", "r²SCAN+rVV10": -0.66, "rev-vdW-DF2": -0.52, "RPBE-D3": -0.38, "HSE06-D3": -0.72, "ωB97M-V": -0.63}, {"member": "MeSH", "note": "0.8 per nm²; S bonded to the surface's Hf at 2.92 Å, with 1 Hf–F bond of the slab opened; counted from a metastable form of the clean slab; its class is unchecked against measurements", "r²SCAN+rVV10": -0.91, "rev-vdW-DF2": -0.74, "RPBE-D3": -0.6, "HSE06-D3": -0.97, "ωB97M-V": -0.88}, {"member": "EtSH", "note": "0.8 per nm²; S bonded to the surface's Hf at 2.91 Å, with 1 Hf–F bond of the slab opened; counted from a metastable form of the clean slab; its class is unchecked against measurements", "r²SCAN+rVV10": -0.95, "rev-vdW-DF2": -0.77, "RPBE-D3": -0.64, "HSE06-D3": -1.03, "ωB97M-V": -0.93}, {"member": "BuSH", "note": "0.8 per nm²; S bonded to the surface's Hf at 2.90 Å, with 1 Hf–F bond of the slab opened; counted from a metastable form of the clean slab; its class is unchecked against measurements", "r²SCAN+rVV10": -1.04, "rev-vdW-DF2": -0.84, "RPBE-D3": -0.72, "HSE06-D3": -1.14, "ωB97M-V": -1.03}], "agreement": {"margin": 0.05, "all methods": {"on_each_member's_sign": {"agree": 4, "disagree": 0}, "on_each_pair's_order": {"agree": 5, "disagree": 0, "too_close_to_tell": 1}}, "rev-vdW-DF2 against r²SCAN+rVV10": {"on_each_member's_sign": {"agree": 4, "disagree": 0}, "on_each_pair's_order": {"agree": 5, "disagree": 0, "too_close_to_tell": 1}, "mean_difference": 0.173, "mean_absolute_difference_as_percent_of_the_mean_size": 19.4, "mean_absolute_difference_in_changes_between_members_as_percent_of_their_mean_size": 16.1}, "RPBE-D3 against r²SCAN+rVV10": {"on_each_member's_sign": {"agree": 4, "disagree": 0}, "on_each_pair's_order": {"agree": 5, "disagree": 0, "too_close_to_tell": 1}, "mean_difference": 0.305, "mean_absolute_difference_as_percent_of_the_mean_size": 34.3, "mean_absolute_difference_in_changes_between_members_as_percent_of_their_mean_size": 10.2}, "HSE06-D3 against r²SCAN+rVV10": {"on_each_member's_sign": {"agree": 4, "disagree": 0}, "on_each_pair's_order": {"agree": 5, "disagree": 0, "too_close_to_tell": 1}, "mean_difference": -0.075, "mean_absolute_difference_as_percent_of_the_mean_size": 8.4, "mean_absolute_difference_in_changes_between_members_as_percent_of_their_mean_size": 11.9}, "ωB97M-V against r²SCAN+rVV10": {"on_each_member's_sign": {"agree": 4, "disagree": 0}, "on_each_pair's_order": {"agree": 5, "disagree": 0, "too_close_to_tell": 1}, "mean_difference": 0.0225, "mean_absolute_difference_as_percent_of_the_mean_size": 2.5, "mean_absolute_difference_in_changes_between_members_as_percent_of_their_mean_size": 5.9}}}]}